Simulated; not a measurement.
{"property": "nucleation of a metal on a surface: a small cluster, flat against heaped", "metal": "Mg", "atoms": 3, "substrate": "Ru(0001), with a quarter layer of O in hcp hollows (2×2)", "series": ["Mg clusters on Ru(0001), with a quarter layer of O in hcp hollows (2×2), by the number of atoms", "Clusters of 3 atoms on Ru(0001), with a quarter layer of O in hcp hollows (2×2), by the metal", "Clusters of 3 Mg atoms, by the substrate"], "slab": "The slab was cut from the bulk crystal, with 4 atomic layers. The lowest 2 are held at the bulk's places. Its cell has 68 atoms.", "method": "Plane-wave PAW DFT, with a dipole correction, a 3×3 k-mesh and 0.15 eV of Gaussian smearing, from which the energies are extrapolated to none. r²SCAN+rVV10 (cutoff 570 eV) chose the structures. RPBE (510 eV) and PBEsol (510 eV) relaxed those again wherever they give a value, with no wider search. All are on r²SCAN+rVV10's lattice. In the DFT code each final energy had a search for lower electronic states with collinear spins, which doesn't try every magnetic order. There is no spin–orbit, zero-point or thermal term, and no vibrations were calculated. The free atom is in each method's lowest state, which needn't be the real atom's.", "search": "The learned potentials PET-MAD-S v1.6.0 and PET-OMat-S v1.0.0 (with D3) and a third one relaxed 370 random, grown and altered starts, and any that split or came within 4.3 Å of its periodic image was dropped. r²SCAN+rVV10 at 450 eV on a 2×2 k-mesh shifted off Γ began to relax 12 of their low structures, and went on with 4, of which 2 had the full settings. A potential also chose some of the relaxations' steps, but every structure here ends on DFT's own forces (at most 0.06 eV/Å, or 0.08 in the other relaxed methods).", "definitions": "A cluster is heaped if an atom sits on top of others, or stands over 1.2 Å above one and clearly further from the slab, so an upright one counts. Any other is called flat, and can be tilted, puckered or even three-dimensional. Either may be a saddle. One under which a bond of the slab has parted counts apart, as reacted. Reactions, alloying and defects weren't searched for. But for their difference, the energies are of the lower of flat and heaped, and a positive binding is a gain.", "known_errors": "This method missed our own marks against measurements. In r²SCAN+rVV10, dimers' binding on metals had a median error of 47% (0.09 eV; always guessing the measured median gives 34%), too strong in 6 of 14, with the right sign in 10 of 11 changes over 0.1 eV. Lone atoms' binding, nearly all on metals, had a median error of 26% (0.53 eV; always guessing the measured median gives 15%), too strong in 21 of 26, with the right sign in 48 of 62 changes over 0.1 eV. Whether the flat cluster of six is the lower gave the observed wetting in 50 of 59 pairs, and wrongly said 'wets' in 9 and 'does not wet' in 0, while guessing that metals alone are wetted gets 50. No nitride, silica or passivated face was among these. A search of twice the effort from another seed, on 25 random pairs of this sort, ended over 0.1 eV lower for 8 of 129 structures and as much higher for 1 (by at most 1.2 eV, or 11% of that one's binding against free atoms). It found 6 forms that the first hadn't, and missed 3. With a denser mesh (and a metal one layer thicker) or a wider sheet, the binding per atom of 12 clusters of four against free atoms moved by at most 0.09 eV (2%). Heaped less flat moved by at most 0.11 eV (10% of its mean size), but for one case whose new search missed the lowest heap, by 2.0 eV.", "doubts": ["Some of these results are doubtful; see the notes after them."], "energies_eV": {"binding per atom, against lone adatoms": {"r²SCAN+rVV10": -0.01, "PBEsol": -0.04}, "binding of the last atom, against a lone adatom": {"r²SCAN+rVV10": -0.15, "PBEsol": -0.16}, "energy per atom over the bulk metal": {"r²SCAN+rVV10": -0.69, "PBEsol": -0.61}, "binding per atom, against free atoms": {"r²SCAN+rVV10": 2.5, "PBEsol": 2.32}}, "agreement_on_the_sign": {"binding per atom, against lone adatoms": "too close to tell, as a value is within 0.04 eV of zero"}, "changes_of_form": ["In RPBE the flat cluster reacted with the surface."], "forms_not_found": {"heaped": "The potentials' search gave no heaped structure, so DFT tried none."}, "reacted_over_the_lowest_intact_in_r²SCAN+rVV10_eV": -2.05, "structures_in_r²SCAN+rVV10": {"surface_cell_ang": [[10.79, 0.0], [-5.39, 9.34]], "flat": {"shape": "planar", "raised_atoms": 0, "distances_between_neighbours_ang": [2.93, 3.62], "each_atom's_nearest_in_the_slab_ang": ["O 1.95", "O 1.96", "O 1.96"], "heights_over_the_clean_slab's_highest_atom_but_H_ang": [1.03, 1.08, 1.09], "largest_move_of_a_slab_atom_but_H_ang": 0.56, "bader_charge_e": 3.92, "atoms'_Hirshfeld_moments_muB": [0.0, 0.0, 0.0], "moment_of_the_cell_muB": 0.0, "work_function_eV": 3.35, "binding_within_the_cluster_lifted_off_and_frozen_eV": 0.22, "binding_of_that_frozen_cluster_to_the_slab_eV": 7.29, "distance_to_its_periodic_image_ang": 6.4, "atoms_from_its_middle_ang": ["Mg 1.85 -2.13 -0.04", "Mg -2.38 0.88 0.01", "Mg 0.53 1.24 0.02"], "nearest_slab_atoms_ang": ["O 1.67 -0.25 -0.52", "O -3.70 -0.27 -0.88", "Ru 1.73 -3.38 -2.31", "Ru 1.78 1.30 -2.28", "Ru -3.70 1.37 -2.24", "Ru -0.97 1.28 -2.25", "Ru 3.09 -1.02 -2.27", "Ru 0.38 -1.04 -2.24", "Ru -2.29 -1.09 -2.20", "Ru 0.46 3.57 -2.18"]}, "reacted": {"shape": "planar", "distances_between_neighbours_ang": [2.9, 2.94, 2.95], "each_atom's_nearest_in_the_slab_ang": ["O 1.95", "O 1.91, O 1.97", "O 1.91, O 1.97"], "heights_over_the_clean_slab's_highest_atom_but_H_ang": [1.1, 1.14, 1.14], "slab_bonds_parted": {"O–Ru": 3}, "largest_move_of_a_slab_atom_but_H_ang": 3.36, "bader_charge_e": 4.86, "atoms'_Hirshfeld_moments_muB": [0.0, 0.0, 0.0], "moment_of_the_cell_muB": 0.0, "work_function_eV": 3.6, "distance_to_its_periodic_image_ang": 7.8, "atoms_from_its_middle_ang": ["Mg 0.01 1.71 -0.03", "Mg 1.44 -0.87 0.01", "Mg -1.46 -0.84 0.01"], "nearest_slab_atoms_ang": ["O 0.00 0.01 0.92", "O 2.73 -2.02 -0.94", "O -2.72 -2.02 -0.94", "Ru -2.72 -0.38 -2.30", "Ru 1.41 1.88 -2.31", "Ru 2.73 -0.38 -2.29", "Ru -1.40 1.88 -2.31", "Ru 0.00 -0.40 -2.34", "Ru 1.29 -2.81 -2.22", "Ru -1.28 -2.81 -2.22", "Ru 0.00 4.24 -2.29"]}}, "lone_adatom": {"binding_against_the_free_atom_eV": {"r²SCAN+rVV10": 2.51, "RPBE": 1.73, "PBEsol": 2.36}, "in_r²SCAN+rVV10": {"each_atom's_nearest_in_the_slab_ang": ["O 1.99"], "heights_over_the_clean_slab's_highest_atom_but_H_ang": [1.0], "largest_move_of_a_slab_atom_but_H_ang": 0.17, "bader_charge_e": 1.36, "atoms'_Hirshfeld_moments_muB": [0.0], "moment_of_the_cell_muB": 0.0, "work_function_eV": 4.17}}, "free_atom's_unpaired_electrons": {"r²SCAN+rVV10": 0.0, "RPBE": 0.0, "PBEsol": 0.0}, "bulk_metal_cohesive_energy_eV": {"r²SCAN+rVV10": 1.82, "RPBE": 1.33, "PBEsol": 1.72}, "clean_slab_in_r²SCAN+rVV10": {"work_function_eV": 5.3}, "other_runs": "Those of the lone adatom, the clean slab and the other references are in this pair's record of two atoms, and each smaller cluster's in its own.", "notes_on_the_results": {"doubts": ["With 2 and 3 Mg a reacted structure lies lower in r²SCAN+rVV10, so the intact ones that the energies use are only metastable.", "The clean slab is magnetic in r²SCAN+rVV10, which may be an artefact, and the energies there include whatever of that magnetism the metal quenches."]}, "run_times": ["relaxations with a learned potential, and not DFT, 3 runs (71 atoms): 1 to 13 s each on one shared H100.", "search for a cluster's structures on the learned potential PET-MAD-S v1.6.0 (71 atoms): 303 s on 8 vCPUs (Intel Xeon).", "search for a cluster's structures on the learned potential PET-OMat-S v1.0.0 (71 atoms): 402 s on 8 vCPUs (AMD EPYC).", "r²SCAN+rVV10 points of a first look at a cluster, in the DFT code, 5 runs (71 atoms): 10 to 12 s each on one H100.", "r²SCAN+rVV10 points of a first look at a cluster (first steps chosen on PET-OMat-S v1.0.0, corrected to them), in the DFT code, 5 runs (71 atoms): 15 to 19 s each on one H100.", "r²SCAN+rVV10 points of a first look at a cluster (first steps chosen on PET-MAD-S v1.6.0, corrected to them), in the DFT code, 2 runs (71 atoms): 18 s each on one H100.", "r²SCAN+rVV10 points that relax a cluster (first steps chosen on PET-OMat-S v1.0.0, corrected to them), in the DFT code (71 atoms): 23 s on one H100.", "r²SCAN+rVV10 points that relax a cluster, with the search for lower states (first steps chosen on PET-MAD-S v1.6.0, corrected to them), in the DFT code (71 atoms): 111 s on one H100.", "r²SCAN+rVV10 points that relax a cluster, with the search for lower states (first steps chosen on PET-OMat-S v1.0.0, corrected to them), in the DFT code (71 atoms): 86 s on one H100.", "RPBE points that relax a cluster, with the search for lower states (first steps chosen on PET-MAD-S v1.6.0, corrected to them), in the DFT code (71 atoms): 75 s on one H100.", "PBEsol points that relax a cluster, with the search for lower states (first steps chosen on PET-MAD-S v1.6.0, corrected to them), in the DFT code (71 atoms): 39 s on one H100.", "r²SCAN+rVV10 single points of a cluster lifted off its slab, with the search for lower states, in the DFT code (3 atoms): 11 s on one H100."]}